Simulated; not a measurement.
{"formula": "AuGa8", "space_group": "I4/mmm", "property": "Bader charges", "method": {"name": "r²SCAN, with Bader's analysis of the density", "program": "our DFT code", "known_error": "In our tests on over 100 crystals, our DFT code's and VASP's mean charges of an element differed by 0.01 e in the median, and by about 0.3 e at most, in perchlorates, where our DFT code's match a calculation with all the electrons."}, "notes": ["A Bader charge is not an oxidation state: in a salt it's usually smaller, and in an alloy it also counts how the atoms share the space.", "Our own script averages the atoms' charges, and gives any maximum of the density on a bond between two like atoms of a non-metal or metalloid to those atoms.", "Electrons between the atoms, as in an electride, count as an atom's unless the density has a maximum there.", "The values leave out spin–orbit coupling."], "values": {"mean_charges_e": {"Au": -0.77, "Ga": 0.1}, "mean_basin_volumes_Å3": {"Au": 22.1, "Ga": 17.1}}, "structure": {"cell": {"a": 8.646, "c": 4.246}, "sites": [["Au", "2a", 0, 0, 0], ["Ga", "8h", 0.3364, 0.3364, 0], ["Ga", "8i", 0.3311, 0, 0]], "relaxed_in": "r²SCAN", "starting_structure": "a guess, made by putting other elements into a known structure and scaling its cell"}, "ground_state": {"method": "r²SCAN", "program": "our DFT code", "energy_above_hull_meV_per_atom": 171, "magnetic_order": "none"}, "run_times": {"this_property": ["Our DFT code, r²SCAN single point with Bader charges (9 atoms, 648 k-points): 21 s on 4 vCPUs (AMD EPYC)."]}}